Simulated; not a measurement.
{"formula": "NiGe4", "space_group": "I4/mmm", "property": "Bader charges", "method": {"name": "r²SCAN, with Bader's analysis of the density", "program": "our DFT code", "known_error": "In our tests on over 100 crystals, our DFT code's and VASP's mean charges of an element differed by 0.01 e in the median, and by about 0.3 e at most, in perchlorates, where our DFT code's match a calculation with all the electrons."}, "notes": ["A Bader charge is not an oxidation state: in a salt it's usually smaller, and in an alloy it also counts how the atoms share the space.", "Our own script averages the atoms' charges, and gives any maximum of the density on a bond between two like atoms of a non-metal or metalloid to those atoms.", "Electrons between the atoms, as in an electride, count as an atom's unless the density has a maximum there."], "caution": "The crystal's structure or ground state is in some doubt; see the notes after the results.", "structure": {"cell": {"a": 3.954, "c": 10.934}, "sites": [["Ni", "2a", 0, 0, 0], ["Ge", "8g", 0, 0.5, 0.1331]], "relaxed_in": "r²SCAN", "starting_structure": "a guess, made by putting other elements into a known structure and scaling its cell"}, "values": {"mean_charges_e": {"Ni": -0.22, "Ge": 0.06}, "mean_basin_volumes_Å3": {"Ni": 12.2, "Ge": 18.3}}, "ground_state": {"method": "r²SCAN", "program": "our DFT code", "energy_above_hull_meV_per_atom": 194, "magnetic_order": "none"}, "notes_on_the_results": {"notes": ["The remaining notes are on the crystal's structure and ground state.", "The crystal's relaxation moved far from the starting structure.", "The crystal's relaxation began in space group Ccce with 10 atoms in the primitive cell, and ended within 0.03 Å of the higher symmetry of space group I4/mmm."]}, "run_times": {"this_property": ["Our DFT code, r²SCAN single point with Bader charges (5 atoms, 972 k-points): 14 s on 4 vCPUs (AMD EPYC)."]}}